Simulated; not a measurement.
{"formula": "LiBa2TcN4", "space_group": "P2_1/m", "property": "orbital make-up of the electronic states", "method": {"name": "r²SCAN, with Löwdin's projections of the states", "program": "our DFT code", "known_error": "In our tests on 61 crystals, our DFT code and VASP agreed within 0.05 eV on a centre and 1 point on a share nine times in ten, but another choice of orbitals often changes a share by 10 to 60% of itself, and typically moves a centre by 0.1 eV, or by 0.3 for an early metal's d and 0.7 for a metal's p."}, "notes": ["Our DFT code projects the states on free atoms' orbitals, made orthogonal by Löwdin's method, and our own script averages over energy, so counts and shares are approximate.", "A shell's centre is the mean energy of the middle 80% of its filled states, over all its element's atoms, and its marks are the means around their 10% and 90% points. Its count includes its share of the bonds, so a formally empty shell has one too.", "What a shell has below the lowest energy that is counted, as in the 2s bands of N, O and F, is left out, so its count can be short.", "Energies are from the valence-band top, and states are counted down to −12 eV, or −17 for Ba 5p. A shell may have gaps between its marks, so its centre is a mean and needn't be a level. Weight in a distant band can pull a mark far out, and the centre too.", "The shares of the highest filled and the lowest empty state are means over any states that are degenerate with them. Those within 0.3 eV can differ, since a flatter band nearby can outweigh that state.", "The rest of the states lies in shells that aren't named, such as most elements' outer s, or in no orbital, as between the atoms. Most metals' empty p shells aren't projected on, so their neighbours' counts and shares take in part of that weight.", "The empty d shell of Ba is projected on for the shares, and not for the counts.", "The d shell of Ba is wide enough to take in part of the neighbours' states, so its weight in the filled states can be too high.", "These states are calculated without spin–orbit coupling, which would split Ba 5p.", "The remaining notes are on the crystal's structure and ground state.", "The gap in r²SCAN is typically 20 to 30% too narrow, by our tests."], "values": {"filled_shells": {"Ba 5p": {"electrons_per_atom": 5.9, "centre_eV": -11.63, "lower_mark_eV": -13.0, "upper_mark_eV": -10.7}, "Tc 4d": {"electrons_per_atom": 4.8, "centre_eV": -3.9, "lower_mark_eV": -5.5, "upper_mark_eV": -3.6}, "N 2p": {"electrons_per_atom": 4.3, "centre_eV": -1.84, "lower_mark_eV": -4.0, "upper_mark_eV": -0.3}}, "shares_within_0.3_eV_of_the_valence_band_top_percent": {"N 2p": 91, "Ba 5d": 5, "the rest": 4}, "shares_within_0.3_eV_of_the_conduction_band_bottom_percent": {"Tc 4d": 35, "Ba 5d": 31, "N 2p": 23, "the rest": 12}, "shares_of_the_highest_filled_state_percent": {"N 2p": 94, "Ba 5d": 4, "the rest": 2}, "shares_of_the_lowest_empty_state_percent": {"Tc 4d": 34, "Ba 5d": 34, "N 2p": 20, "the rest": 12}}, "structure": {"cell": {"a": 6.507, "b": 5.966, "c": 7.475, "beta": 109.51}, "sites": [["Li", "2e", 0.1526, 0.25, 0.3656], ["Ba", "2e", 0.6945, 0.25, 0.4233], ["Ba", "2e", 0.764, 0.25, 0.9464], ["Tc", "2e", 0.2065, 0.25, 0.7857], ["N", "2e", 0.37, 0.25, 0.0313], ["N", "2e", 0.38, 0.25, 0.635], ["N", "4f", 0.0316, 0.0079, 0.734]], "relaxed_in": "r²SCAN", "starting_structure": "a guess, made by putting other elements into another crystal's structure, and relaxing or resizing it with learned potentials"}, "ground_state": {"method": "r²SCAN", "program": "our DFT code", "energy_above_hull_meV_per_atom": 0, "magnetic_order": "none"}, "notes_on_the_results": {"notes": ["The highest energy at which Ba 5p holds most of the states is −10.80 eV, and the next band begins 6.40 eV above that."]}, "run_times": {"this_property": ["Our DFT code, r²SCAN single point with density of states, 2 runs (16 atoms, 80 k-points, 720-point k-mesh for the density of states): 67 to 78 s each on 16 vCPUs (Intel Xeon).", "Of these, the runs added for the analysis of the shells (methods run: r²SCAN) used 21 vCPU-minutes.", "Of these, the runs added for the analysis of the band edges (methods run: r²SCAN) used 18 vCPU-minutes.", "A calculation may also rest on runs that weren't added for it."]}}